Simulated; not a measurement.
{"series": "Adsorption of H2S on AlN(10-10)", "what_changes": "how the surface is ended", "about": "These values are gathered from the members' own records, and the series may have further members that aren't given here. A pair of members is compared in the methods that have both. The methods disagree on it if two put it in opposite orders, each by more than any stated margin, and it's otherwise too close to tell if one is within that margin. Signs are counted likewise. A percentage is null where the mean size is within the margin. Agreement between methods doesn't show that they're right.", "quantities": [{"quantity": "adsorption energy, in eV", "methods_and_checks": ["Plane-wave PAW DFT, with one adsorbate in a periodic slab's cell. A learned potential proposed the poses, r²SCAN+rVV10 relaxed the best, and the other functionals took its lowest structure, which they relaxed again on metals and left as it was elsewhere, so another form may be lower in them. Each value is for the lowest structure found in which the adsorbate stays whole, counted from the clean slab and the free adsorbate, and is negative for binding. A member that reacted in every start, or in effect in its lowest structure, is missing. Reactions weren't searched for and no barrier was calculated, so a member with no remark on a lower product may be only metastable too. Members can also differ in their cell, as each one's coverage shows, and unlike surfaces in their slab's thickness and in how fully they're ended."], "members": [{"member": "AlN(10-10), with one F on each top Al and one H on each top N", "note": "1.1 per nm²; hydrogen-bonded; its class is unchecked against measurements", "r²SCAN+rVV10": -0.47, "rev-vdW-DF2": -0.42, "RPBE-D3": -0.44, "HSE06-D3": -0.51, "ωB97M-V": -0.47}, {"member": "AlN(10-10), with one NH₂ on each top Al and one H on each top N", "note": "1.1 per nm²; hydrogen-bonded; the search also met a lower product of a reaction, at -0.65 eV in r²SCAN+rVV10; its class is unchecked against measurements", "r²SCAN+rVV10": -0.36, "rev-vdW-DF2": -0.32, "RPBE-D3": -0.37, "HSE06-D3": -0.4, "ωB97M-V": -0.3}, {"member": "AlN(10-10), with one OH on each top Al and one H on each top N", "note": "1.1 per nm²; hydrogen-bonded; counted from a metastable form of the clean slab; its class is unchecked against measurements", "r²SCAN+rVV10": -0.39, "rev-vdW-DF2": -0.33, "RPBE-D3": -0.36, "HSE06-D3": -0.42, "ωB97M-V": -0.33}], "agreement": {"margin": 0.05, "all methods": {"on_each_member's_sign": {"agree": 3, "disagree": 0}, "on_each_pair's_order": {"agree": 2, "disagree": 0, "too_close_to_tell": 1}}, "rev-vdW-DF2 against r²SCAN+rVV10": {"on_each_member's_sign": {"agree": 3, "disagree": 0}, "on_each_pair's_order": {"agree": 2, "disagree": 0, "too_close_to_tell": 1}, "mean_difference": 0.05, "mean_absolute_difference_as_percent_of_the_mean_size": 12.3, "mean_absolute_difference_in_changes_between_members_as_percent_of_their_mean_size": 18.2}, "RPBE-D3 against r²SCAN+rVV10": {"on_each_member's_sign": {"agree": 3, "disagree": 0}, "on_each_pair's_order": {"agree": 2, "disagree": 0, "too_close_to_tell": 1}, "mean_difference": 0.0167, "mean_absolute_difference_as_percent_of_the_mean_size": 5.7, "mean_absolute_difference_in_changes_between_members_as_percent_of_their_mean_size": 36.4}, "HSE06-D3 against r²SCAN+rVV10": {"on_each_member's_sign": {"agree": 3, "disagree": 0}, "on_each_pair's_order": {"agree": 2, "disagree": 0, "too_close_to_tell": 1}, "mean_difference": -0.0367, "mean_absolute_difference_as_percent_of_the_mean_size": 9.0, "mean_absolute_difference_in_changes_between_members_as_percent_of_their_mean_size": 9.1}, "ωB97M-V against r²SCAN+rVV10": {"on_each_member's_sign": {"agree": 3, "disagree": 0}, "on_each_pair's_order": {"agree": 2, "disagree": 0, "too_close_to_tell": 1}, "mean_difference": 0.04, "mean_absolute_difference_as_percent_of_the_mean_size": 9.8, "mean_absolute_difference_in_changes_between_members_as_percent_of_their_mean_size": 54.5}}}]}